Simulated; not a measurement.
{"material": "Pm-3m ScF₃(100) on P4₂/mbc PdSe(001)", "family": "junctions of semiconductors and insulators", "design": {"substrate": "PdSe", "film": "ScF3", "fit": 1}, "method": "One abrupt interface between two stoichiometric slabs in vacuum, at 0 K, with the film strained to the substrate. Indices are on the axes of each space group's standard setting. Each crystal was relaxed beforehand in r²SCAN+rVV10 in VASP. The learned potential PET-MAD ranked its faces and endings, and with D3 chose the arrangement, and but for magnetic metals and some other magnets set the film's thinning and inner displacements and each slab's far face, which DFT holds as they are. r²SCAN+rVV10 in our DFT code (PAW, 480 eV, dipole correction) relaxed up to 6 Å on each side of the interface, and the same atoms of each slab alone, for up to three pairs of endings. The values are those of the pair with the highest work of separation less the cost of its two cuts, which is the potential's less what the bare slabs gain in DFT. Band edges are those of the unstrained bulk crystals in HSE06, plus any spin–orbit shift from r²SCAN in VASP, lined up by the atoms' potentials in each slab's middle, and followed to the interface along any field there.", "check_against_measurements": {"summary": "The valence offsets were compared with published measurements on 103 pairs, whatever face was measured, and the conduction offsets on 40, many of them derived from measured gaps. They were 0.91 and 0.93 eV off (root mean square). Half of the valence offsets were within 0.38 eV, but 19 missed by over 1 eV, and the worst by 3.9 eV. Sorted afterwards, those with a face that is said to be made neutral by a partly filled plane, or with a warning of a field, did no better than predicting no change, and those with a gap of over 6 eV were about 1.2 eV off. The work and the dipole are unchecked. About a fifth of the library was added after this comparison: most of its magnets, ordered alloys and semimetals, every crystal of over 24 atoms, and those with Pr, Nd or a noble gas.", "properties": {"valence offset": {"bar": "missed, with a mean error in a change of 0.92 eV, against a bar of 0.35 and 1.76 for predicting no change", "least_change_taken_as_resolved": "0.95 eV"}, "conduction offset": {"bar": "missed, with a mean error in a change of 0.70 eV, against a bar of 0.35 and 1.42 for predicting no change", "least_change_taken_as_resolved": "0.95 eV"}}}, "warnings": ["Only those faces of PdSe that have small cells were tried, so it may have one of lower energy.", "Nothing tests how far the two crystals would react in time, or whether this interface could be grown. Other faces, endings or oxygen contents can give very different values."], "caution": "Some of these results are doubtful; see the notes after them.", "substrate": {"formula": "PdSe", "space_group": "P4_2/mbc", "lattice_lengths_A": [11.649, 11.649, 7.026], "face": "(001)", "cells_in_the_ending": 1, "outer_planes_before_relaxing": "Pd₄, Pd₄Se₈ at 1.7 Å, Se₄ at 1.9 Å (the cut goes through a plane of Pd₈, and leaves it partly filled, with Pd₄)", "on_the_relaxed_bare_face": "each element's outermost atom lies at a depth of 0.0 Å for Pd and 1.1 Å for Se", "hse06_gap_eV": 0.91, "r2scan_rvv10_gap_without_spin_orbit_coupling_eV": 0.36, "spin_orbit_coupling_included": true, "bare_ionisation_energy_eV": 5.61, "bare_electron_affinity_eV": 4.71}, "film": {"formula": "ScF3", "space_group": "Pm-3m", "lattice_lengths_A": [4.032, 4.032, 4.032], "face": "(100)", "cells_in_the_ending": 2, "outer_planes_before_relaxing": "F, Sc₂F₄ at 2.0 Å", "on_the_relaxed_bare_face": "each element's outermost atom lies at a depth of 0.0 Å for F and 1.8 Å for Sc", "note": "The lattice lengths are the unstrained crystal's, and the bare levels the strained film's.", "hse06_gap_eV": 8.79, "r2scan_rvv10_gap_without_spin_orbit_coupling_eV": 6.98, "spin_orbit_coupling_included": false, "bare_ionisation_energy_eV": 11.77, "bare_electron_affinity_eV": 2.97}, "fit": "8 cells of ScF₃(100) on 1 of PdSe(001), with [01-1] along [100], in 135.7 Å² and 328 atoms; the film is strained by +2.1% and +2.1% in the plane and −0.2% along its normal", "values": {"valence_offset_eV": -5.94, "conduction_offset_eV": 1.94, "work_of_separation_J_per_m2": 0.36, "shortest_distance_across_A": 2.23, "interface_dipole_eV": 0.21, "alignment": "straddling (type I), with the lower conduction edge in PdSe and the higher valence edge in PdSe"}, "standard_errors": {}, "definitions": {"valence_offset_eV": "The film's valence edge less the substrate's.", "conduction_offset_eV": "The film's conduction edge less the substrate's.", "work_of_separation_J_per_m2": "The energy to part the interface into two relaxed slabs, with the film still strained.", "shortest_distance_across_A": "The shortest distance between an atom of the substrate and one of the film.", "interface_dipole_eV": "How far joining raises the film's levels against the substrate's, from where a common vacuum level puts them."}, "search": ["the learned potential PET-MAD, with D3's dispersion, relaxed 32 placings, and has a work of separation of 0.46 J/m² for this one", "PdSe ends, before relaxing and in one cell of its face, in Pd₄, Pd₄Se₈ at 1.7 Å, Se₄ at 1.9 Å (the cut goes through a plane of Pd₈, and leaves it partly filled, with Pd₄)", "ScF₃(100) is made neutral by a partly filled outer plane, and ends, before relaxing and in 2 cells of its face, in F, Sc₂F₄ at 2.0 Å"], "other_endings": [], "bonding": "shortest distance across 2.23 Å (F–Pd, the film's atom first); contacts within 1.17 times their covalent radii and 0.7 Å of both atoms' shortest: F–Pd 1.5 per nm² at 2.23 Å", "structure": {"cell_A": [[11.649, 0.0, 0.0], [0.0, 11.649, 0.0], [0.0, 0.0, 57.6]], "symbols": "Pd Pd Pd Pd Se Se Se Se Pd Pd Pd Pd Se Se Se Se Se Se Se Se Pd Pd Pd Pd Pd Pd Pd Pd Se Se Se Se Pd Pd Pd Pd Se Se Se Se Se Se Se Se Pd Pd Pd Pd Pd Pd Pd Pd Se Se Se Se Pd Pd Pd Pd Se Se Se Se Se Se Se Se Pd Pd Pd Pd Pd Pd Pd Pd Se Se Se Se Pd Pd Pd Pd Se Se Se Se Se Se Se Se Pd Pd Pd Pd Pd Pd Pd Pd Se Se Se Se Pd Pd Pd Pd Se Se Se Se Se Se Se Se Pd Pd Pd Pd Pd Pd Pd Pd Se Se Se Se Pd Pd Pd Pd Se Se Se Se Se Se Se Se Pd Pd Pd Pd Pd Pd Pd Pd Se Se Se Se Pd Pd Pd Pd Se Se Se Se Se Se Se Se Pd Pd Pd Pd F Sc F F Sc F F F F Sc F F Sc F F F F Sc F F Sc F F F F Sc F F Sc F F F F Sc F F Sc F F F F Sc F F Sc F F F F Sc F F Sc F F F F Sc F F Sc F F F F Sc F F Sc F F F F Sc F F Sc F F F F Sc F F Sc F F F F Sc F F Sc F F F F Sc F F Sc F F F F Sc F F Sc F F F F Sc F F Sc F F F F Sc F F Sc F F F F Sc F F Sc F F F F Sc F F Sc F F F F Sc F F Sc F F F F Sc F F Sc F F F", "substrate_atoms": 168, "positions_from_the_learned_potential_A": [[1.31, 11.26, 6.57], [10.36, 0.35, 6.55], [3.19, 8.98, 6.93], [8.45, 2.61, 6.92], [9.54, 10.09, 7.72], [2.1, 1.54, 7.71], [7.83, 4.78, 7.67], [3.82, 6.82, 7.69], [1.35, 7.05, 7.92], [7.15, 10.22, 8.0], [10.29, 4.55, 7.91], [4.48, 1.41, 8.02], [4.73, 10.58, 7.83], [10.53, 6.95, 7.65], [6.91, 1.04, 7.85], [1.12, 4.65, 7.64], [1.15, 9.5, 8.11], [10.49, 2.1, 8.1], [4.58, 3.84, 7.96], [7.07, 7.78, 7.96], [11.02, 10.09, 9.68], [0.62, 1.55, 9.68], [5.3, 7.3, 9.6], [6.36, 4.33, 9.59], [8.98, 7.45, 9.51], [2.67, 4.2, 9.51], [3.09, 9.99, 9.6], [8.55, 1.65, 9.61], [10.39, 2.06, 11.21], [1.26, 9.58, 11.21], [7.14, 7.87, 11.13], [4.52, 3.78, 11.13], [10.33, 4.51, 11.35], [4.52, 1.33, 11.31], [1.32, 7.13, 11.35], [7.12, 10.32, 11.32], [6.96, 1.12, 11.34], [1.12, 4.69, 11.31], [4.68, 10.52, 11.33], [10.53, 6.96, 11.31], [2.11, 1.28, 11.56], [9.54, 10.37, 11.56], [3.77, 7.1, 11.53], [7.88, 4.55, 11.52], [1.51, 11.12, 13.09], [10.14, 0.53, 13.09], [7.34, 6.35, 13.09], [4.31, 5.3, 13.09], [4.16, 8.95, 13.09], [7.48, 2.7, 13.09], [9.99, 8.52, 13.09], [1.66, 3.13, 13.09], [9.59, 10.37, 14.67], [2.06, 1.28, 14.67], [7.89, 4.54, 14.67], [3.76, 7.1, 14.67], [1.31, 7.14, 14.85], [7.14, 10.33, 14.85], [10.33, 4.51, 14.85], [4.51, 1.31, 14.85], [4.7, 10.52, 14.85], [10.52, 6.95, 14.85], [6.95, 1.12, 14.85], [1.12, 4.7, 14.85], [1.28, 9.59, 15.02], [10.37, 2.06, 15.02], [4.54, 3.76, 15.02], [7.1, 7.89, 15.02], [11.12, 10.14, 16.61], [0.53, 1.51, 16.61], [5.3, 7.34, 16.61], [6.35, 4.31, 16.61], [8.95, 7.48, 16.61], [2.7, 4.16, 16.61], [3.13, 9.99, 16.61], [8.52, 1.66, 16.61], [10.37, 2.06, 18.19], [1.28, 9.59, 18.19], [7.1, 7.89, 18.19], [4.54, 3.76, 18.19], [10.33, 4.51, 18.36], [4.51, 1.31, 18.36], [1.31, 7.14, 18.36], [7.14, 10.33, 18.36], [6.95, 1.12, 18.36], [1.12, 4.7, 18.36], [4.7, 10.52, 18.36], [10.52, 6.95, 18.36], [2.06, 1.28, 18.54], [9.59, 10.37, 18.54], [3.76, 7.1, 18.54], [7.89, 4.54, 18.54], [1.51, 11.12, 20.12], [10.14, 0.53, 20.12], [7.34, 6.35, 20.12], [4.31, 5.3, 20.12], [4.16, 8.95, 20.12], [7.48, 2.7, 20.12], [9.99, 8.52, 20.12], [1.66, 3.13, 20.12], [9.59, 10.37, 21.7], [2.06, 1.28, 21.7], [7.89, 4.54, 21.7], [3.76, 7.1, 21.7], [1.31, 7.14, 21.88], [7.14, 10.33, 21.88], [10.33, 4.51, 21.88], [4.51, 1.31, 21.88], [4.7, 10.52, 21.88], [10.52, 6.95, 21.88], [6.95, 1.12, 21.88], [1.12, 4.7, 21.88], [1.28, 9.59, 22.05], [10.37, 2.06, 22.05], [4.54, 3.76, 22.05], [7.1, 7.89, 22.05], [11.12, 10.14, 23.63], [0.53, 1.51, 23.63], [5.3, 7.34, 23.63], [6.35, 4.31, 23.63], [8.95, 7.48, 23.63], [2.7, 4.16, 23.63], [3.13, 9.99, 23.63], [8.52, 1.66, 23.63], [10.37, 2.03, 25.22], [1.28, 9.61, 25.22], [7.11, 7.86, 25.22], [4.54, 3.78, 25.21], [10.34, 4.48, 25.37], [4.49, 1.34, 25.34], [1.3, 7.15, 25.37], [7.16, 10.3, 25.35], [6.92, 1.07, 25.28], [1.13, 4.72, 25.4], [4.74, 10.57, 25.28], [10.51, 6.92, 25.4], [2.04, 1.33, 25.6], [9.61, 10.3, 25.61], [3.76, 7.08, 25.51], [7.89, 4.56, 25.51], [1.48, 11.15, 27.15], [10.17, 0.48, 27.16], [7.28, 6.36, 27.17], [4.37, 5.28, 27.16], [4.2, 9.01, 26.98], [7.44, 2.62, 26.99], [10.0, 8.43, 27.22], [1.64, 3.2, 27.22], [9.65, 10.31, 28.76], [1.99, 1.32, 28.76], [8.02, 4.37, 28.53], [3.61, 7.28, 28.52], [1.18, 7.21, 28.83], [7.18, 10.24, 28.78], [10.44, 4.42, 28.86], [4.46, 1.39, 28.78], [4.76, 10.57, 28.78], [10.44, 6.9, 29.12], [6.88, 1.06, 28.78], [1.19, 4.72, 29.12], [0.96, 9.64, 29.04], [10.69, 1.98, 29.07], [4.48, 3.79, 29.16], [7.15, 7.84, 29.19], [5.21, 7.03, 30.3], [6.42, 4.58, 30.31], [3.16, 9.14, 30.01], [8.48, 2.48, 30.0], [0.0, 2.89, 51.05], [11.64, 2.86, 49.22], [1.48, 10.19, 49.13], [4.31, 10.18, 49.15], [2.9, 11.6, 48.97], [4.32, 1.37, 49.15], [1.49, 1.37, 49.15], [11.64, 2.87, 47.06], [2.91, 11.61, 47.04], [11.64, 2.87, 45.05], [1.45, 10.15, 45.05], [4.36, 10.15, 45.05], [2.9, 11.6, 45.05], [4.36, 1.41, 45.05], [1.45, 1.41, 45.05], [11.64, 2.87, 43.04], [2.9, 11.6, 43.04], [11.64, 2.87, 41.03], [1.45, 10.15, 41.03], [4.36, 10.15, 41.03], [2.9, 11.6, 41.03], [4.36, 1.41, 41.03], [1.45, 1.41, 41.03], [11.64, 2.87, 39.02], [2.9, 11.6, 39.02], [11.64, 2.87, 37.01], [1.45, 10.15, 37.01], [4.36, 10.15, 37.01], [2.9, 11.6, 37.01], [4.36, 1.41, 37.01], [1.45, 1.41, 37.01], [0.07, 2.93, 34.95], [2.9, 11.63, 34.96], [0.03, 2.88, 33.03], [1.38, 10.1, 33.03], [4.43, 10.15, 32.98], [2.91, 11.6, 32.93], [4.36, 1.44, 32.77], [1.45, 1.46, 32.8], [2.84, 11.17, 31.09], [5.83, 2.89, 51.05], [5.82, 2.86, 49.22], [7.31, 10.19, 49.13], [10.14, 10.18, 49.15], [8.73, 11.6, 48.97], [10.14, 1.37, 49.15], [7.31, 1.37, 49.15], [5.81, 2.87, 47.06], [8.73, 11.61, 47.04], [5.82, 2.87, 45.05], [7.27, 10.15, 45.05], [10.18, 10.15, 45.05], [8.73, 11.6, 45.05], [10.18, 1.41, 45.05], [7.27, 1.41, 45.05], [5.82, 2.87, 43.04], [8.73, 11.6, 43.04], [5.82, 2.87, 41.03], [7.27, 10.15, 41.03], [10.18, 10.15, 41.03], [8.73, 11.6, 41.03], [10.18, 1.41, 41.03], [7.27, 1.41, 41.03], [5.82, 2.87, 39.02], [8.73, 11.6, 39.02], [5.82, 2.87, 37.01], [7.27, 10.15, 37.01], [10.18, 10.15, 37.01], [8.73, 11.6, 37.01], [10.18, 1.41, 37.01], [7.27, 1.41, 37.01], [5.7, 2.8, 34.97], [8.74, 11.58, 34.96], [5.81, 2.85, 33.04], [7.29, 10.12, 32.77], [10.2, 10.1, 32.79], [8.74, 11.61, 32.92], [10.27, 1.46, 33.03], [7.2, 1.4, 33.0], [8.78, 0.44, 31.09], [0.0, 8.71, 51.05], [11.64, 8.69, 49.22], [1.48, 4.36, 49.13], [4.31, 4.36, 49.15], [2.9, 5.77, 48.97], [4.32, 7.19, 49.15], [1.49, 7.19, 49.15], [11.64, 8.69, 47.06], [2.91, 5.78, 47.04], [11.64, 8.69, 45.05], [1.45, 4.32, 45.05], [4.36, 4.32, 45.05], [2.9, 5.78, 45.05], [4.36, 7.24, 45.05], [1.45, 7.24, 45.05], [11.64, 8.69, 43.04], [2.9, 5.78, 43.04], [11.64, 8.69, 41.03], [1.45, 4.32, 41.03], [4.36, 4.32, 41.03], [2.9, 5.78, 41.03], [4.36, 7.24, 41.03], [1.45, 7.24, 41.03], [11.64, 8.69, 39.02], [2.9, 5.78, 39.02], [11.64, 8.69, 37.01], [1.45, 4.32, 37.01], [4.36, 4.32, 37.01], [2.9, 5.78, 37.01], [4.36, 7.24, 37.01], [1.45, 7.24, 37.01], [11.56, 8.63, 34.95], [2.84, 5.76, 34.98], [11.62, 8.68, 33.03], [1.45, 4.33, 32.8], [4.38, 4.3, 32.95], [2.92, 5.79, 32.97], [4.39, 7.3, 33.21], [1.4, 7.25, 32.84], [3.4, 6.08, 31.15], [5.83, 8.71, 51.05], [5.82, 8.69, 49.22], [7.31, 4.36, 49.13], [10.14, 4.36, 49.15], [8.73, 5.77, 48.97], [10.14, 7.19, 49.15], [7.31, 7.19, 49.15], [5.81, 8.69, 47.06], [8.73, 5.78, 47.04], [5.82, 8.69, 45.05], [7.27, 4.32, 45.05], [10.18, 4.32, 45.05], [8.73, 5.78, 45.05], [10.18, 7.24, 45.05], [7.27, 7.24, 45.05], [5.82, 8.69, 43.04], [8.73, 5.78, 43.04], [5.82, 8.69, 41.03], [7.27, 4.32, 41.03], [10.18, 4.32, 41.03], [8.73, 5.78, 41.03], [10.18, 7.24, 41.03], [7.27, 7.24, 41.03], [5.82, 8.69, 39.02], [8.73, 5.78, 39.02], [5.82, 8.69, 37.01], [7.27, 4.32, 37.01], [10.18, 4.32, 37.01], [8.73, 5.78, 37.01], [10.18, 7.24, 37.01], [7.27, 7.24, 37.01], [5.92, 8.78, 34.97], [8.79, 5.8, 34.98], [5.84, 8.7, 33.04], [7.26, 4.25, 33.2], [10.24, 4.31, 32.83], [8.73, 5.77, 32.98], [10.19, 7.24, 32.81], [7.28, 7.27, 32.99], [8.24, 5.52, 31.16]], "relaxed_positions_A": [[1.31, 11.26, 6.57], [10.36, 0.35, 6.55], [3.19, 8.98, 6.93], [8.45, 2.61, 6.92], [9.54, 10.09, 7.72], [2.1, 1.54, 7.71], [7.83, 4.78, 7.67], [3.82, 6.82, 7.69], [1.35, 7.05, 7.92], [7.15, 10.22, 8.0], [10.29, 4.55, 7.91], [4.48, 1.41, 8.02], [4.73, 10.58, 7.83], [10.53, 6.95, 7.65], [6.91, 1.04, 7.85], [1.12, 4.65, 7.64], [1.15, 9.5, 8.11], [10.49, 2.1, 8.1], [4.58, 3.84, 7.96], [7.07, 7.78, 7.96], [11.02, 10.09, 9.68], [0.62, 1.55, 9.68], [5.3, 7.3, 9.6], [6.36, 4.33, 9.59], [8.98, 7.45, 9.51], [2.67, 4.2, 9.51], [3.09, 9.99, 9.6], [8.55, 1.65, 9.61], [10.39, 2.06, 11.21], [1.26, 9.58, 11.21], [7.14, 7.87, 11.13], [4.52, 3.78, 11.13], [10.33, 4.51, 11.35], [4.52, 1.33, 11.31], [1.32, 7.13, 11.35], [7.12, 10.32, 11.32], [6.96, 1.12, 11.34], [1.12, 4.69, 11.31], [4.68, 10.52, 11.33], [10.53, 6.96, 11.31], [2.11, 1.28, 11.56], [9.54, 10.37, 11.56], [3.77, 7.1, 11.53], [7.88, 4.55, 11.52], [1.51, 11.12, 13.09], [10.14, 0.53, 13.09], [7.34, 6.35, 13.09], [4.31, 5.3, 13.09], [4.16, 8.95, 13.09], [7.48, 2.7, 13.09], [9.99, 8.52, 13.09], [1.66, 3.13, 13.09], [9.59, 10.37, 14.67], [2.06, 1.28, 14.67], [7.89, 4.54, 14.67], [3.76, 7.1, 14.67], [1.31, 7.14, 14.85], [7.14, 10.33, 14.85], [10.33, 4.51, 14.85], [4.51, 1.31, 14.85], [4.7, 10.52, 14.85], [10.52, 6.95, 14.85], [6.95, 1.12, 14.85], [1.12, 4.7, 14.85], [1.28, 9.59, 15.02], [10.37, 2.06, 15.02], [4.54, 3.76, 15.02], [7.1, 7.89, 15.02], [11.12, 10.14, 16.61], [0.53, 1.51, 16.61], [5.3, 7.34, 16.61], [6.35, 4.31, 16.61], [8.95, 7.48, 16.61], [2.7, 4.16, 16.61], [3.13, 9.99, 16.61], [8.52, 1.66, 16.61], [10.37, 2.06, 18.19], [1.28, 9.59, 18.19], [7.1, 7.89, 18.19], [4.54, 3.76, 18.19], [10.33, 4.51, 18.36], [4.51, 1.31, 18.36], [1.31, 7.14, 18.36], [7.14, 10.33, 18.36], [6.95, 1.12, 18.36], [1.12, 4.7, 18.36], [4.7, 10.52, 18.36], [10.52, 6.95, 18.36], [2.06, 1.28, 18.54], [9.59, 10.37, 18.54], [3.76, 7.1, 18.54], [7.89, 4.54, 18.54], [1.51, 11.12, 20.12], [10.14, 0.53, 20.12], [7.34, 6.35, 20.12], [4.31, 5.3, 20.12], [4.16, 8.95, 20.12], [7.48, 2.7, 20.12], [9.99, 8.52, 20.12], [1.66, 3.13, 20.12], [9.59, 10.37, 21.7], [2.06, 1.28, 21.7], [7.89, 4.54, 21.7], [3.76, 7.1, 21.7], [1.31, 7.14, 21.88], [7.14, 10.33, 21.88], [10.33, 4.51, 21.88], [4.51, 1.31, 21.88], [4.7, 10.52, 21.88], [10.52, 6.95, 21.88], [6.95, 1.12, 21.88], [1.12, 4.7, 21.88], [1.28, 9.59, 22.05], [10.37, 2.06, 22.05], [4.54, 3.76, 22.05], [7.1, 7.89, 22.05], [11.12, 10.14, 23.63], [0.53, 1.51, 23.63], [5.3, 7.34, 23.63], [6.35, 4.31, 23.63], [8.95, 7.48, 23.63], [2.7, 4.16, 23.63], [3.13, 9.99, 23.63], [8.52, 1.66, 23.63], [10.38, 2.03, 25.23], [1.27, 9.62, 25.22], [7.1, 7.86, 25.21], [4.55, 3.78, 25.21], [10.36, 4.49, 25.38], [4.5, 1.35, 25.42], [1.29, 7.16, 25.38], [7.15, 10.29, 25.42], [6.92, 1.06, 25.3], [1.14, 4.72, 25.43], [4.72, 10.58, 25.31], [10.51, 6.92, 25.43], [2.05, 1.36, 25.64], [9.6, 10.28, 25.64], [3.74, 7.11, 25.5], [7.91, 4.53, 25.5], [1.47, 11.17, 27.17], [10.18, 0.47, 27.18], [7.32, 6.34, 27.14], [4.33, 5.3, 27.14], [4.14, 9.05, 27.02], [7.51, 2.59, 27.01], [10.03, 8.44, 27.27], [1.62, 3.2, 27.27], [9.64, 10.31, 28.79], [2.02, 1.32, 28.79], [8.06, 4.39, 28.49], [3.58, 7.25, 28.49], [1.15, 7.23, 28.88], [7.15, 10.23, 28.68], [10.48, 4.4, 28.89], [4.5, 1.4, 28.68], [4.72, 10.59, 28.83], [10.42, 6.89, 29.17], [6.93, 1.04, 28.82], [1.22, 4.75, 29.17], [0.91, 9.67, 29.06], [10.72, 1.96, 29.09], [4.55, 3.79, 29.1], [7.09, 7.84, 29.11], [5.2, 7.04, 30.26], [6.44, 4.59, 30.25], [3.08, 9.08, 30.0], [8.54, 2.56, 30.01], [0.01, 2.89, 51.02], [11.64, 2.87, 49.19], [1.49, 10.19, 49.1], [4.32, 10.19, 49.12], [2.91, 11.6, 48.94], [4.32, 1.37, 49.12], [1.49, 1.37, 49.12], [11.64, 2.87, 47.03], [2.91, 11.61, 47.02], [11.64, 2.87, 45.02], [1.45, 10.15, 45.02], [4.36, 10.15, 45.02], [2.91, 11.61, 45.02], [4.36, 1.42, 45.02], [1.45, 1.42, 45.02], [11.64, 2.87, 43.01], [2.91, 11.61, 43.01], [11.64, 2.87, 41.0], [1.45, 10.15, 41.0], [4.36, 10.15, 41.0], [2.91, 11.61, 41.0], [4.36, 1.42, 41.0], [1.45, 1.42, 41.0], [11.64, 2.87, 38.99], [2.91, 11.61, 38.99], [11.64, 2.87, 36.98], [1.45, 10.15, 36.98], [4.36, 10.15, 36.98], [2.91, 11.61, 36.98], [4.36, 1.42, 36.98], [1.45, 1.42, 36.98], [0.05, 2.94, 34.95], [2.9, 11.63, 34.98], [0.0, 2.88, 33.0], [1.39, 10.11, 33.08], [4.41, 10.15, 32.99], [2.91, 11.61, 32.92], [4.38, 1.45, 32.81], [1.44, 1.47, 32.87], [2.79, 11.22, 31.1], [5.83, 2.89, 51.02], [5.82, 2.87, 49.19], [7.31, 10.19, 49.1], [10.14, 10.19, 49.12], [8.73, 11.6, 48.94], [10.15, 1.37, 49.12], [7.32, 1.37, 49.12], [5.82, 2.87, 47.03], [8.73, 11.61, 47.02], [5.82, 2.87, 45.02], [7.27, 10.15, 45.02], [10.19, 10.15, 45.02], [8.73, 11.61, 45.02], [10.19, 1.42, 45.02], [7.27, 1.42, 45.02], [5.82, 2.87, 43.01], [8.73, 11.61, 43.01], [5.82, 2.87, 41.0], [7.27, 10.15, 41.0], [10.19, 10.15, 41.0], [8.73, 11.61, 41.0], [10.19, 1.42, 41.0], [7.27, 1.42, 41.0], [5.82, 2.87, 38.99], [8.73, 11.61, 38.99], [5.82, 2.87, 36.98], [7.27, 10.15, 36.98], [10.19, 10.15, 36.98], [8.73, 11.61, 36.98], [10.19, 1.42, 36.98], [7.27, 1.42, 36.98], [5.74, 2.8, 34.97], [8.74, 11.58, 34.98], [5.83, 2.87, 33.01], [7.26, 10.12, 32.81], [10.2, 10.1, 32.86], [8.73, 11.61, 32.92], [10.25, 1.46, 33.08], [7.22, 1.42, 33.01], [8.83, 0.36, 31.11], [0.01, 8.72, 51.02], [11.64, 8.69, 49.19], [1.49, 4.37, 49.1], [4.32, 4.36, 49.12], [2.91, 5.78, 48.94], [4.32, 7.2, 49.12], [1.49, 7.2, 49.12], [11.64, 8.7, 47.03], [2.91, 5.79, 47.02], [11.64, 8.7, 45.02], [1.45, 4.33, 45.02], [4.36, 4.33, 45.02], [2.91, 5.79, 45.02], [4.36, 7.24, 45.02], [1.45, 7.24, 45.02], [11.64, 8.7, 43.01], [2.91, 5.79, 43.01], [11.64, 8.7, 41.0], [1.45, 4.33, 41.0], [4.36, 4.33, 41.0], [2.91, 5.79, 41.0], [4.36, 7.24, 41.0], [1.45, 7.24, 41.0], [11.64, 8.7, 38.99], [2.91, 5.79, 38.99], [11.64, 8.7, 36.98], [1.45, 4.33, 36.98], [4.36, 4.33, 36.98], [2.91, 5.79, 36.98], [4.36, 7.24, 36.98], [1.45, 7.24, 36.98], [11.59, 8.63, 34.95], [2.85, 5.77, 34.99], [11.64, 8.69, 33.0], [1.44, 4.33, 32.85], [4.38, 4.3, 33.02], [2.92, 5.79, 32.96], [4.37, 7.29, 33.23], [1.41, 7.25, 32.86], [3.43, 6.03, 31.16], [5.83, 8.72, 51.02], [5.82, 8.69, 49.19], [7.31, 4.37, 49.1], [10.14, 4.36, 49.12], [8.73, 5.78, 48.94], [10.15, 7.2, 49.12], [7.32, 7.2, 49.12], [5.82, 8.7, 47.03], [8.73, 5.79, 47.02], [5.82, 8.7, 45.02], [7.27, 4.33, 45.02], [10.19, 4.33, 45.02], [8.73, 5.79, 45.02], [10.19, 7.24, 45.02], [7.27, 7.24, 45.02], [5.82, 8.7, 43.01], [8.73, 5.79, 43.01], [5.82, 8.7, 41.0], [7.27, 4.33, 41.0], [10.19, 4.33, 41.0], [8.73, 5.79, 41.0], [10.19, 7.24, 41.0], [7.27, 7.24, 41.0], [5.82, 8.7, 38.99], [8.73, 5.79, 38.99], [5.82, 8.7, 36.98], [7.27, 4.33, 36.98], [10.19, 4.33, 36.98], [8.73, 5.79, 36.98], [10.19, 7.24, 36.98], [7.27, 7.24, 36.98], [5.9, 8.78, 34.97], [8.79, 5.8, 34.99], [5.81, 8.69, 33.01], [7.27, 4.28, 33.22], [10.23, 4.32, 32.86], [8.73, 5.79, 32.96], [10.2, 7.24, 32.86], [7.26, 7.27, 33.04], [8.22, 5.57, 31.16]], "largest_force_eV_per_A": 0.06}, "notes_on_the_results": {"warnings": ["Alone, the slab of PdSe has states deep in its gap, as a face that isn't fully reconstructed does. Its bare levels, the dipole and the work may therefore be far from a real surface's, and so may the line-up where the crystals hardly bond.", "In the slab of ScF₃, the elements' potentials have shifted from the bulk's by amounts that differ by 0.35 eV, and their mean places its edges.", "ScF₃'s bare levels, and so the dipole, are those of its partly filled plane, and may be far from a real surface's. So may the line-up, where the crystals hardly bond.", "The joined cell has next to no gap in r²SCAN, so the offsets depend on how the states there are filled.", "Alone, the slab of PdSe has rearranged, moving an atom of Pd by 1.3 Å, much as in the joined cell. Its bare levels are that slab's, and the work is measured against it."]}, "run_times": ["structure search with the learned potential PET-MAD and D3 (328 atoms): 705 s on 16 vCPUs (Intel Xeon).", "r²SCAN+rVV10 potentials and edges of a bulk crystal in our DFT code, 2 runs (4 to 48 atoms): 6 to 15 s each on 16 vCPUs (AMD EPYC).", "HSE06 band edges of a bulk crystal in our DFT code (48 atoms): 32 s on 60 vCPUs (AMD EPYC).", "HSE06 band edges of a bulk crystal in our DFT code (4 atoms): 5 s on 16 vCPUs (AMD EPYC).", "r²SCAN+rVV10 relaxation of a slab in our DFT code (328 atoms): 4,035 s on 60 vCPUs (Intel Xeon).", "r²SCAN+rVV10 single point of a slab in our DFT code (328 atoms): 659 s on 60 vCPUs (Intel Xeon).", "r²SCAN+rVV10 relaxation of a slab in our DFT code, 2 runs (160 to 168 atoms): 243 to 987 s each on 16 vCPUs (Intel Xeon).", "r²SCAN+rVV10 single point of a slab in our DFT code, 2 runs (160 to 168 atoms): 126 to 295 s each on 16 vCPUs (Intel Xeon).", "r²SCAN+rVV10 relaxation of a slab in our DFT code, with no result as it stopped with an error, 2 runs: 1,321 to 1,647 s each on 16 vCPUs (Intel Xeon).", "r²SCAN+rVV10 single point of a slab in our DFT code, with no result as it stopped with an error, 2 runs: 909 to 1,199 s each on 16 vCPUs (Intel Xeon)."]}